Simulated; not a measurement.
{"formula": "NaCr3S5", "space_group": "C2/m", "property": "altermagnetism and spin splitting", "method": {"name": "r²SCAN", "program": "dft", "known_error": "Its classing of a given order agreed with a second analysis for all 137 antiferromagnets in our tests, so it is as sure as the calculated order and structure."}, "notes": ["These values belong to the calculated collinear order, which may well not be the real one, and another order would have others.", "The remaining notes are on the crystal's structure and ground state.", "r²SCAN can choose the wrong magnetic order, or give one to a crystal that really has none."], "caution": "The crystal's structure or ground state is in some doubt; see the notes after the results.", "values": {"is_altermagnet": false, "largest_spin_moment_within_a_sphere_μB": 2.76}, "structure": {"cell": {"a": 19.073, "b": 3.499, "c": 12.123, "beta": 124.16}, "sites": [["Na", "4i", 0.2395, 0, 0.2983], ["Cr", "2a", 0, 0, 0], ["Cr", "2c", 0, 0, 0.5], ["Cr", "4i", 0.338, 0, 0.1127], ["Cr", "4i", 0.4779, 0, 0.72], ["S", "4i", 0.0715, 0, 0.8881], ["S", "4i", 0.1017, 0, 0.4339], ["S", "4i", 0.2433, 0, 0.8805], ["S", "4i", 0.4128, 0, 0.8403], ["S", "4i", 0.4251, 0, 0.3489]], "relaxed_in": "r²SCAN", "starting_structure": "a guess, made by putting other elements into another crystal's structure, and relaxing or resizing it with learned potentials"}, "ground_state": {"method": "r²SCAN", "program": "dft", "energy_above_hull_meV_per_atom": 18, "magnetic_order": "antiferromagnetic"}, "notes_on_the_results": {"notes": ["In the calculated order, spins are opposed in all of the Cr3–Cr4 pairs at 2.91 Å and in none of the Cr3–Cr3 pairs at 3.39 Å. An element's sites are numbered as they come in the structure. The real crystal's pattern can be another.", "It isn't an altermagnet, since a translation takes one spin's atoms to the other's, which makes the two spins' bands the same at every k-point. None of the orders that were searched is one.", "The remaining notes are on the crystal's structure and ground state.", "In its magnetic order, a distortion shifts atoms by up to 0.04 Å, which is averaged out in the structure that is given.", "Without a U, the gap in r²SCAN of a compound with moments on an open d shell can be several times too narrow."]}}